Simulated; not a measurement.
{"formula": "YScPd", "space_group": "Pnma", "property": "orbital make-up of the electronic states", "method": {"name": "r²SCAN, with Löwdin's projections of the states", "program": "our DFT code", "known_error": "In our tests on 61 crystals, our DFT code and VASP agreed within 0.05 eV on a centre and 1 point on a share nine times in ten, but another choice of orbitals often changes a share by 10 to 60% of itself, and typically moves a centre by 0.1 eV, or by 0.3 for an early metal's d and 0.7 for a metal's p."}, "notes": ["Our DFT code projects the states on free atoms' orbitals, made orthogonal by Löwdin's method, and our own script averages over energy, so counts and shares are approximate.", "A shell's centre is the mean energy of the middle 80% of its filled states, over all its element's atoms, and its marks are the means around their 10% and 90% points. Its count includes its share of the bonds, so a formally empty shell has one too.", "Energies are from the Fermi level, and states are counted down to −12 eV, or −17 for Y 4d and Sc 3d. A shell may have gaps between its marks, so its centre is a mean and needn't be a level. Weight in a distant band can pull a mark far out, and the centre too.", "Densities of states are of both spins, and are converged to about 5%, except beside narrow peaks and in dips. Those at the Fermi level are averaged over about 0.1 eV, so beside a steep edge they take in its tail.", "The rest of the states lies in shells that aren't named, such as most elements' outer s, or in no orbital, as between the atoms. Most metals' empty p shells aren't projected on, so their neighbours' counts and shares take in part of that weight.", "The d shells of Y and Sc are wide enough to take in part of the neighbours' states, so their weight in the filled states and at the Fermi level can be too high."], "values": {"filled_shells": {"Y 4d": {"electrons_per_atom": 2.1, "centre_eV": -1.61, "lower_mark_eV": -3.8, "upper_mark_eV": -0.1}, "Sc 3d": {"electrons_per_atom": 1.8, "centre_eV": -1.47, "lower_mark_eV": -3.8, "upper_mark_eV": -0.1}, "Pd 4d": {"electrons_per_atom": 9.2, "centre_eV": -3.58, "lower_mark_eV": -4.0, "upper_mark_eV": -3.2}}, "states_at_the_fermi_level_per_eV_per_atom": 1.06, "mean_states_per_eV_per_atom_in_ranges_from_the_fermi_level": {"−1.5 to 0 eV": 0.68, "−0.3 to 0 eV": 1.3, "0 to 0.3 eV": 0.96, "0 to 1.5 eV": 1.1}, "shares_at_the_fermi_level_percent": {"Y 4d": 37, "Sc 3d": 37, "Pd 4d": 4, "the rest": 22}, "states_at_the_fermi_level_per_eV_per_atom_of_its_element": {"Y 4d": 1.18, "Sc 3d": 1.18, "Pd 4d": 0.13}}, "structure": {"cell": {"a": 6.956, "b": 4.712, "c": 8.386}, "sites": [["Y", "4c", 0.0207, 0.25, 0.1762], ["Sc", "4c", 0.1387, 0.25, 0.5765], ["Pd", "4c", 0.2568, 0.25, 0.903]], "relaxed_in": "r²SCAN", "starting_structure": "a guess, made by putting other elements into another crystal's structure, and relaxing or resizing it with learned potentials"}, "ground_state": {"method": "r²SCAN", "program": "our DFT code", "energy_above_hull_meV_per_atom": 0, "magnetic_order": "none"}, "notes_on_the_results": {"notes": ["Within 1.5 eV of the Fermi level the density of states, per eV and atom and averaged over about 0.1 eV, is highest (2.00) at +1.20 eV. Within 1.5 eV of the Fermi level it is lowest (0.35) at −0.85 eV.", "The remaining notes are on the crystal's structure and ground state.", "An estimate puts this formula's other structure higher. It rests on a stored DFT result in VASP's r²SCAN, shifted by a fit to the scale of our DFT code's r²SCAN. Only the shift depends on a structure that a learned potential relaxed."]}, "run_times": {"this_property": ["Our DFT code, r²SCAN single point with density of states (12 atoms, 200 k-points, 1,120-point k-mesh for the density of states): 38 s on 16 vCPUs (AMD EPYC)."]}}